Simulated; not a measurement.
{"property": "how strain changes a point defect's energies", "host": "α-quartz", "formula": "SiO2", "defect": "Ga on a site of Si paired with N on a site of O", "symbol": "Ga_Si–N_O", "method": "Plane-wave PAW DFT, in a supercell of 144 sites with one k-point away from Γ, Gaussian smearing of 0.01 eV and no symmetry, at 0 K and without vibrations, dispersion or spin–orbit coupling. Each charge starts from its own lowest site, structure and spin, which a search of many sites, rebonded shapes and random moves had found in r²SCAN and HSE06, without strain and with an older build. HSE06 relaxed the atoms to 0.005 eV/Å without strain, and to 0.01 at each strain of the series. DD-r²SCAN and r²SCAN each moved the atoms again, without strain. Each method has its own lattice and elastic constants, and its cutoff's middle is 510 eV in HSE06, 570 eV in DD-r²SCAN and 570 eV in r²SCAN. DD-r²SCAN is a dielectric-dependent global hybrid on r²SCAN, whose 41.7% of exact exchange is the inverse of r²SCAN's optical permittivity. G₀W₀ gives only the slope of the host's gap, on r²SCAN's orbitals and lattice and among 4×4×2 k-points, and warned that its gap or screening isn't converged. Each relaxed cell was searched for lower electronic states, with an open shell's net spin held. A strained one starts from the unstrained structure and magnetic order, so another form may come lower under strain. Dipoles come from the stress less the perfect supercell's, averaged over the defect's own symmetry. Charged formation energies have Kumagai and Oba's correction, with r²SCAN's static permittivity and its slope in the strain. Their dipoles take the band edge's own slope, in place of the program's estimated offset.", "known_error": "Against measurements, and as a share of their mean size, HSE06 missed the volumes of 12 dopants in Si, Ge, GaAs and diamond by 20% on average, the pressure shifts of 16 levels in Si, Ge, GaAs and InP by 19%, and the traceless dipoles of 6 defects in Si and diamond by 26%, with every clear sign right. Most of those levels' shifts are largely the band's own. No other host was checked, and so no oxide or nitride.", "definitions": "Strain and stress are positive in tension. The conventional cell's a lies along x and its b in the plane of x and y, and tensors are listed as xx, yy, zz, yz, xz and xy. The elastic dipole is minus the formation energy's slope in the strain, with the atoms' chemical potentials fixed. The relaxation volume is that energy's slope in the pressure, where 1 Å³ is 6.24 meV/GPa. It's the crystal's change of volume at a fixed number of sites. An atom's listed neighbours are only its nearest, and may leave out bonds that are over about a tenth longer. A charged defect's values depend on where its electrons go, and have the Fermi level tied to the valence band's top unless they name the conduction band. Where a strain splits either edge, dipoles and slopes take its mean, while the series takes the highest valence state and the lowest conduction one. Under biaxial strain the crystal is a film on the named plane with a free face, and under uniaxial stress a bar along the named direction with free sides, both by linear elasticity. Slopes are for the printed orientation under each equivalent plane or direction. The series takes at each sign the one that lowers the energy most, as if the defect could turn. Each charge is oriented and turned by itself, so the difference of two charges' printed slopes needn't be a level's. The values hold only for the printed form and its copies under the host's symmetry. Any form on an unlike site or along an unlike bond wasn't strained, though it can lie close in energy and have slopes of the other sign.", "notes": ["In this host relaxation volumes, and the slopes that follow from them, can depend on the supercell's size. In r²SCAN a larger supercell changed 5 of 14 tested states' relaxation volumes in this host by 12 to 26%.", "A charged state's volume from the pressure series' energies is rough in this host. A level that involves a strongly relaxed state can depend on the cell. ", "By the search it can also take the charge -2 and +3, at which it wasn't strained.", "All the methods share a supercell and k-point that needn't have the host's symmetry. Where an unpaired electron has nearly equal orbitals to choose from, that can pick one or turn the dipole.", "In HSE06 even the far atoms around the charge +1 moved by a mean 0.12 Å, so its dipole probably depends on the supercell."], "host_crystal": {"space_group": "P3_221", "a_b_c_Å": {"HSE06": [4.982, 4.982, 5.467], "DD-r²SCAN": [4.904, 4.904, 5.392], "r²SCAN": [4.919, 4.919, 5.416]}, "volume_per_atom_Å3": {"HSE06": 13.06, "DD-r²SCAN": 12.48, "r²SCAN": 12.61}, "bulk_modulus_GPa": {"HSE06": 32, "DD-r²SCAN": 36, "r²SCAN": 38}, "elastic_constants_in_HSE06_GPa": {"C11": 87, "C12": -3, "C13": 7, "C14": 20, "C24": -20, "C33": 94, "C44": 55, "C56": 20, "C66": 45}, "band_gap_eV": {"HSE06": 7.7, "DD-r²SCAN": 10.63, "r²SCAN": 6.61}, "gap_under_pressure_meV_per_GPa": {"HSE06": 105.0, "DD-r²SCAN": 129.0, "r²SCAN": 93.1, "G₀W₀": 77.2}, "dipole_to_add_per_unit_charge_for_the_conduction_band_in_HSE06_eV": [3.5, 3.5, 3.0, 0.0, 0.0, 0.0]}, "states": [{"charge": 1, "net_spin_μB": 1, "structure_in_HSE06": {"point_group_within_0.04_Å": "1", "in_words": "One N has 1 O at 1.33 Å and 1 Si at 1.83 Å, and lies 0.46 Å from a site of O, which in the perfect crystal has 2 neighbours at a mean 1.61 Å. One Ga lies between the sites, with 2 O at 1.74 to 1.77 Å, 1 N at 1.96 Å and 1 O at 2.10 Å. One O lies between the sites, with 1 N at 1.33 Å and 1 Si at 1.75 Å. A site of Si, which in the perfect crystal has 4 neighbours at a mean 1.61 Å, is empty, with 1 N at 1.35 Å and 2 O at 1.96 to 2.07 Å from its middle. A site of O, which in the perfect crystal has 2 neighbours at a mean 1.61 Å, is empty, with 1 Si at 1.62 Å from its middle. The host's other largest moves are O by 0.50 Å, O by 0.48 Å, O by 0.45 Å and Si by 0.41 Å. The largest moments, in μB, are 0.59 on N and 0.28 on O.", "nearest_atoms_Å": ["N -0.41 0.87 -0.50", "Ga 1.37 0.12 -0.85", "O -0.81 0.07 0.47", "Si -2.21 -0.06 1.51", "O 2.19 0.28 0.68", "O 0.72 -1.35 -1.57", "Si -1.31 1.83 -1.77", "O 2.81 0.62 -2.30", "O 4.22 -0.19 -4.45"]}, "Bader_charges_and_volumes_in_HSE06": "N -0.64 e and 13.6 Å³; Ga +1.98 e and 9.4 Å³; O -0.87 e and 14.9 Å³; the perfect host's O -1.68 e and 18.2 Å³; the perfect host's Si +3.35 e and 2.7 Å³", "elastic_dipole_eV": {"HSE06": [7.5, -4.5, -7.6, 12.0, 8.8, -6.4], "DD-r²SCAN": [8.1, -3.8, -6.6, 12.4, 8.8, -5.8], "r²SCAN": [8.1, -3.0, -5.6, 11.7, 8.1, -5.2]}, "relaxation_volume_Å3": {"HSE06": -5.6, "DD-r²SCAN": -1.5, "r²SCAN": 1.4}, "relaxation_volume_with_the_Fermi_level_at_the_conduction_band_Å3": {"HSE06": 11.2, "DD-r²SCAN": 19.1, "r²SCAN": 16.3}, "slopes_of_the_formation_energy": {"meV_per_%_of_biaxial_strain": {"(0 0 1)": {"HSE06": -41, "DD-r²SCAN": -53, "r²SCAN": -64}}, "meV_per_%_of_strain_under_uniaxial_stress": {"[1 0 0]": {"HSE06": -37, "DD-r²SCAN": -39, "r²SCAN": -50}, "[1 1 0]": {"HSE06": 76, "DD-r²SCAN": 75, "r²SCAN": 63}, "[0 1 0]": {"HSE06": -97, "DD-r²SCAN": -104, "r²SCAN": -93}}}}, {"charge": 0, "net_spin_μB": 2, "structure_in_HSE06": {"point_group_within_0.04_Å": "1", "in_words": "One Ga has 3 O at 1.76 to 1.78 Å and 1 N at 2.01 Å, and lies 0.37 Å from a site of Si, which in the perfect crystal has 4 neighbours at a mean 1.61 Å. One N has 1 Si at 1.78 Å and 1 Ga at 2.01 Å, and lies on a site of O, which in the perfect crystal has 2 neighbours at a mean 1.61 Å. The host's other largest moves are O by 0.40 Å and O by 0.32 Å. The largest moments, in μB, are 1.65 on N and 0.10 on Si.", "nearest_atoms_Å": ["Ga 0.66 0.31 -0.71", "N -0.71 -0.26 0.64", "O 2.17 0.57 0.16", "O 0.49 -1.03 -1.85", "Si -2.29 -0.02 1.43", "O -0.18 1.81 -1.17"]}, "Bader_charges_and_volumes_in_HSE06": "Ga +2.03 e and 8.8 Å³; N -0.79 e and 18.6 Å³", "elastic_dipole_eV": {"HSE06": [6.2, 0.7, 2.2, 0.8, -0.5, -2.1], "DD-r²SCAN": [6.4, 0.9, 2.6, 0.7, -0.6, -2.3], "r²SCAN": [6.1, 0.9, 2.3, 1.0, -0.4, -1.8]}, "relaxation_volume_Å3": {"HSE06": 15.3, "DD-r²SCAN": 14.9, "r²SCAN": 13.5}, "slopes_of_the_formation_energy": {"meV_per_%_of_biaxial_strain": {"(0 0 1)": {"HSE06": -65, "DD-r²SCAN": -69, "r²SCAN": -65}}, "meV_per_%_of_strain_under_uniaxial_stress": {"[1 0 0]": {"HSE06": -57, "DD-r²SCAN": -58, "r²SCAN": -54}, "[1 1 0]": {"HSE06": -1, "DD-r²SCAN": 6, "r²SCAN": 4}, "[0 1 0]": {"HSE06": -36, "DD-r²SCAN": -36, "r²SCAN": -31}}}}, {"charge": -1, "net_spin_μB": 1, "structure_in_HSE06": {"point_group_within_0.04_Å": "1", "in_words": "One Ga has 3 O at 1.81 Å and 1 N at 1.87 Å, and lies on a site of Si, which in the perfect crystal has 4 neighbours at a mean 1.61 Å. One N has 1 Si at 1.69 Å and 1 Ga at 1.87 Å, and lies 0.36 Å from a site of O, which in the perfect crystal has 2 neighbours at a mean 1.61 Å. The host's other largest moves are O by 0.37 Å. The largest moments, in μB, are 0.80 on N.", "nearest_atoms_Å": ["Ga 0.48 0.36 -0.74", "N -0.54 -0.32 0.68", "Si -2.11 0.05 1.14", "O -0.12 1.94 -1.41", "O 2.17 0.65 -0.15", "O 0.48 -0.87 -2.07"]}, "Bader_charges_and_volumes_in_HSE06": "Ga +1.99 e and 8.8 Å³; N -1.42 e and 20.3 Å³", "elastic_dipole_eV": {"HSE06": [4.6, 1.2, 1.5, 0.8, -0.9, -1.4], "DD-r²SCAN": [5.3, 1.4, 1.8, 0.7, -1.1, -1.4], "r²SCAN": [5.1, 1.4, 1.9, 0.4, -1.0, -1.2]}, "relaxation_volume_Å3": {"HSE06": 12.4, "DD-r²SCAN": 12.9, "r²SCAN": 12.1}, "relaxation_volume_with_the_Fermi_level_at_the_conduction_band_Å3": {"HSE06": -4.4, "DD-r²SCAN": -7.8, "r²SCAN": -2.8}, "slopes_of_the_formation_energy": {"meV_per_%_of_biaxial_strain": {"(0 0 1)": {"HSE06": -56, "DD-r²SCAN": -63, "r²SCAN": -61}}, "meV_per_%_of_strain_under_uniaxial_stress": {"[1 0 0]": {"HSE06": -42, "DD-r²SCAN": -47, "r²SCAN": -45}, "[1 1 0]": {"HSE06": -9, "DD-r²SCAN": -7, "r²SCAN": -6}, "[0 1 0]": {"HSE06": -29, "DD-r²SCAN": -27, "r²SCAN": -24}}}}], "levels": [{"transition": "(+1/0)", "notes": ["These charges' lowest forms are different centres, on unlike sites, along unlike axes or with their parts exchanged. So this level and its shifts hold only if the defect can move from one to the other."], "above_the_valence_band_eV": {"HSE06": 1.75, "DD-r²SCAN": 3.09, "r²SCAN": 0.84}, "growth_of_its_distance_from_the_valence_band_meV_per_GPa": {"HSE06": 131, "DD-r²SCAN": 102, "r²SCAN": 75}, "growth_of_its_distance_from_the_conduction_band_meV_per_GPa": {"HSE06": -26, "DD-r²SCAN": 27, "r²SCAN": 18}}, {"transition": "(0/-1)", "above_the_valence_band_eV": {"HSE06": 2.96, "DD-r²SCAN": 4.78, "r²SCAN": 2.08}, "growth_of_its_distance_from_the_valence_band_meV_per_GPa": {"HSE06": -18, "DD-r²SCAN": -12, "r²SCAN": -8}, "growth_of_its_distance_from_the_conduction_band_meV_per_GPa": {"HSE06": 123, "DD-r²SCAN": 141, "r²SCAN": 101}}], "agreement_of_the_methods": "Each of the defect's volumes and slopes has 3 methods. Of the 20 that aren't close to zero, they differ on the sign of 2 (the volume of the charge +1 and the shift of (+1/0) from the conduction band), and their range is a median 22% of the largest size. They agree on the order of the charges' volumes.", "series_in_HSE06": {"hydrostatic_pressure": {"volume_change_%": [-1.5, 0.0, 1.5], "pressure_GPa": [0.52, 0.0, -0.45], "band_gap_eV": [7.754, 7.702, 7.649], "charge_+1": {"change_in_formation_energy_meV": [-13, 0, 24], "the_same_at_the_conduction_band_meV": [39, 0, -29], "mean_distance_from_N_to_its_1_nearest_O_Å": [1.326, 1.327, 1.328], "mean_distance_from_Ga_to_its_2_nearest_O_Å": [1.753, 1.753, 1.752]}, "charge_0": {"change_in_formation_energy_meV": [46, 0, -44], "mean_distance_from_Ga_to_its_3_nearest_O_Å": [1.771, 1.772, 1.772], "mean_distance_from_N_to_its_1_nearest_Si_Å": [1.776, 1.777, 1.779]}, "charge_-1": {"change_in_formation_energy_meV": [38, 0, -38], "mean_distance_from_Ga_to_its_3_nearest_O_Å": [1.813, 1.813, 1.814], "mean_distance_from_N_to_its_1_nearest_Si_Å": [1.686, 1.686, 1.685]}, "(+1/0)_between_different_centres_above_the_valence_band_eV": [1.814, 1.755, 1.686], "(0/-1)_above_the_valence_band_eV": [2.956, 2.964, 2.97]}, "biaxial_strain_on_(0 0 1)": {"strain_%": [-2.0, -1.0, 0.0, 1.0, 2.0], "stress_GPa": [-1.82, -0.88, 0.0, 0.78, 1.53], "volume_change_per_unit_strain": 1.85, "band_gap_eV": [7.834, 7.768, 7.702, 7.633, 7.55], "rise_of_the_valence_top_beyond_its_mean_slope_meV": [-1, -1, 0, 4, 21], "charge_+1": {"change_in_formation_energy_meV": [92, 44, 0, -35, -51], "the_same_at_the_conduction_band_meV": [224, 109, 0, -104, -203], "mean_distance_from_N_to_its_1_nearest_O_Å": [1.325, 1.326, 1.327, 1.328, 1.329], "mean_distance_from_Ga_to_its_2_nearest_O_Å": [1.754, 1.754, 1.753, 1.752, 1.75]}, "charge_0": {"change_in_formation_energy_meV": [128, 64, 0, -64, -126], "mean_distance_from_Ga_to_its_3_nearest_O_Å": [1.77, 1.771, 1.772, 1.773, 1.774], "mean_distance_from_N_to_its_1_nearest_Si_Å": [1.774, 1.776, 1.777, 1.779, 1.78]}, "charge_-1": {"change_in_formation_energy_meV": [114, 56, 0, -57, -123], "mean_distance_from_Ga_to_its_3_nearest_O_Å": [1.811, 1.812, 1.813, 1.814, 1.815], "mean_distance_from_N_to_its_1_nearest_Si_Å": [1.686, 1.686, 1.686, 1.685, 1.684]}, "(+1/0)_between_different_centres_above_the_valence_band_eV": [1.79, 1.775, 1.755, 1.726, 1.679], "(0/-1)_above_the_valence_band_eV": [2.95, 2.956, 2.964, 2.971, 2.967]}, "uniaxial_stress_along_[1 0 0]_unless_another_is_named": {"strain_%": [-1.0, 0.0, 1.0], "stress_GPa": [-0.8, 0.0, 0.8], "volume_change_per_unit_strain": 0.89, "band_gap_eV": [7.733, 7.702, 7.657], "rise_of_the_valence_top_beyond_its_mean_slope_meV": [0, 0, 13], "charge_+1": {"direction": ["[1 1 0]", null, "[0 1 0]"], "change_in_formation_energy_meV": [-69, 0, -85], "the_same_at_the_conduction_band_meV": [-38, 0, -130], "mean_distance_from_N_to_its_1_nearest_O_Å": [1.326, 1.327, 1.327], "mean_distance_from_Ga_to_its_2_nearest_O_Å": [1.754, 1.753, 1.753]}, "charge_0": {"direction": ["[1 1 0]", null, "[1 0 0]"], "change_in_formation_energy_meV": [-1, 0, -58], "mean_distance_from_Ga_to_its_3_nearest_O_Å": [1.772, 1.772, 1.772], "mean_distance_from_N_to_its_1_nearest_Si_Å": [1.777, 1.777, 1.779]}, "charge_-1": {"direction": ["[1 1 0]", null, "[1 0 0]"], "change_in_formation_energy_meV": [9, 0, -55], "mean_distance_from_Ga_to_its_3_nearest_O_Å": [1.813, 1.813, 1.814], "mean_distance_from_N_to_its_1_nearest_Si_Å": [1.685, 1.686, 1.685]}, "(+1/0)_between_different_centres_above_the_valence_band_eV": [1.823, 1.755, 1.781], "(0/-1)_above_the_valence_band_eV": [2.974, 2.964, 2.967]}}, "run_times": ["HSE06 relaxation and search for lower states of the perfect supercell, in the DFT code (144 atoms): 24 s on one H200.", "HSE06 relaxation and search for lower states, in the DFT code, 3 runs (144 atoms): 28 to 34 s each on one H100.", "HSE06 relaxations and searches for lower states under strain of the perfect supercell, in the DFT code, 2 runs (144 atoms): 36 to 37 s each on one H100.", "HSE06 relaxations and searches for lower states under strain of the perfect supercell, in the DFT code, 3 runs (144 atoms): 38 to 68 s each on one H200.", "HSE06 relaxations and searches for lower states under strain, in the DFT code, 3 runs (144 atoms): 155 to 219 s each on one H100.", "DD-r²SCAN relaxation and search for lower states of the perfect supercell, in the DFT code (144 atoms): 47 s on one H200.", "DD-r²SCAN relaxation and search for lower states, in the DFT code, 3 runs (144 atoms): 40 to 46 s each on one H100.", "r²SCAN relaxation and search for lower states of the perfect supercell, in the DFT code (144 atoms): 97 s on 8 vCPUs (AMD EPYC).", "r²SCAN relaxation and search for lower states, in the DFT code, 3 runs (144 atoms): 165 to 224 s each on 8 vCPUs (AMD EPYC 9755)."]}